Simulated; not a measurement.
{"formula": "La4As3O4", "space_group": "Amm2", "property": "orbital make-up of the electronic states", "method": {"name": "r²SCAN, with Löwdin's projections of the states", "program": "our DFT code", "known_error": "In our tests on 61 crystals, our DFT code and VASP agreed within 0.05 eV on a centre and 1 point on a share nine times in ten, but another choice of orbitals often changes a share by 10 to 60% of itself, and typically moves a centre by 0.1 eV, or by 0.3 for an early metal's d and 0.7 for a metal's p."}, "notes": ["Our DFT code projects the states on free atoms' orbitals, made orthogonal by Löwdin's method, and our own script averages over energy, so counts and shares are approximate.", "A shell's centre is the mean energy of the middle 80% of its filled states, over all its element's atoms, and its marks are the means around their 10% and 90% points. Its count includes its share of the bonds, so a formally empty shell has one too.", "What a shell has below the lowest energy that is counted, as in the 2s bands of N, O and F, is left out, so its count can be short.", "Energies are from the Fermi level, and states are counted down to −12 eV, or −17 for As 4s. A shell may have gaps between its marks, so its centre is a mean and needn't be a level. Weight in a distant band can pull a mark far out, and the centre too.", "Densities of states are of both spins, and are converged to about 5%, except beside narrow peaks and in dips. Those at the Fermi level are averaged over about 0.1 eV, so beside a steep edge they take in its tail.", "The rest of the states lies in shells that aren't named, such as most elements' outer s, or in no orbital, as between the atoms. Most metals' empty p shells aren't projected on, so their neighbours' counts and shares take in part of that weight.", "The d shell of La is wide enough to take in part of the neighbours' states, so its weight in the filled states and at the Fermi level can be too high.", "The f shell of La is empty in the free atom, so its count is mixed in from other states, and its weight in the filled states and at the Fermi level depends much on the projection."], "values": {"filled_shells": {"La 5d": {"electrons_per_atom": 1.3, "centre_eV": -3.52, "lower_mark_eV": -5.1, "upper_mark_eV": -1.0}, "La 4f": {"electrons_per_atom": 0.2, "centre_eV": -2.74, "lower_mark_eV": -4.1, "upper_mark_eV": -0.6}, "As 4s": {"electrons_per_atom": 1.6, "centre_eV": -10.16, "lower_mark_eV": -12.5, "upper_mark_eV": -6.7}, "As 4p": {"electrons_per_atom": 3.6, "centre_eV": -2.05, "lower_mark_eV": -4.8, "upper_mark_eV": -0.5}, "O 2p": {"electrons_per_atom": 4.7, "centre_eV": -3.53, "lower_mark_eV": -4.2, "upper_mark_eV": -2.6}}, "states_at_the_fermi_level_per_eV_per_atom": 0.074, "mean_states_per_eV_per_atom_in_ranges_from_the_fermi_level": {"−1.5 to 0 eV": 0.37, "−0.3 to 0 eV": 0.14, "0 to 0.3 eV": 0.063, "0 to 1.5 eV": 0.096}, "shares_at_the_fermi_level_percent": {"As 4p": 70, "La 5d": 17, "La 4f": 5, "O 2p": 3, "As 4s": 1, "the rest": 4}, "states_at_the_fermi_level_per_eV_per_atom_of_its_element": {"La 5d": 0.034, "La 4f": 0.01, "As 4s": 0.002, "As 4p": 0.19, "O 2p": 0.007}}, "structure": {"cell": {"a": 8.21, "b": 4.137, "c": 13.882}, "sites": [["La", "2a", 0, 0, 0], ["La", "2b", 0.5, 0, 0.0103], ["La", "4c", 0.2418, 0, 0.678], ["As", "2a", 0, 0, 0.2995], ["As", "4c", 0.2633, 0, 0.3721], ["O", "2a", 0, 0, 0.5864], ["O", "2b", 0.5, 0, 0.6015], ["O", "4c", 0.2503, 0, 0.094]], "relaxed_in": "r²SCAN", "starting_structure": "a guess, made by putting other elements into another crystal's structure, and relaxing or resizing it with learned potentials"}, "ground_state": {"method": "r²SCAN", "program": "our DFT code", "energy_above_hull_meV_per_atom": 0, "magnetic_order": "none"}, "notes_on_the_results": {"notes": ["Within 1.5 eV of the Fermi level the density of states, per eV and atom and averaged over about 0.1 eV, is highest (0.96) at −0.65 eV. It stays above half of that from −0.88 to −0.48 eV. Within 1.5 eV of the Fermi level it is lowest (0.060) at +0.40 eV."]}, "run_times": {"this_property": ["Our DFT code, r²SCAN single point with density of states (11 atoms, 405 k-points, 2,312-point k-mesh for the density of states): 1.8 min on 16 vCPUs (AMD EPYC)."]}}